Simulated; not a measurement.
{"series": "The cleavage of diamond-cubic crystals on (1 1 1), with H between sites, 1 in 2 cells", "what_changes": "the crystal", "about": "These values are gathered from the members' own records, and the series may have further members that aren't given here. A pair of members is compared in the methods that have both. The methods disagree on it if two put it in opposite orders, each by more than any stated margin, and it's otherwise too close to tell if one is within that margin. Signs are counted likewise. A percentage is null where the mean size is within the margin. Agreement between methods doesn't show that they're right.", "quantities": [{"quantity": "the change in the relaxed work of separation, in eV for each guest", "methods_and_checks": ["The work of separation is the energy to part the crystal at a cut, per unit area, and so is the sum of the two new faces' energies. The rigid one moves the two sides apart with no atom relaxed, and the traction is its slope with the opening. The relaxed work's change for each guest is the guest's energy on the new face less that in the crystal, which is the segregation energy in Rice and Wang's theory of embrittlement. A negative one weakens the crystal. The number of guests is fixed, as in a fast fracture, and every cell is neutral. r²SCAN relaxed a member in VASP 6.6.1 (a patched build), and any other functional is a single point on its structures, strained to its own lattice but for HSE06 and r²SCAN+rVV10. Values of this sort haven't been checked against measurements."], "members": [{"member": "C", "note": "From either of two starts, a single point for PBEsol's value kept under half the moments of the state that it repeats, so it may be another magnetic state's. The clean slab's relaxation reaches its held middle, whose bonds changed by up to 6.5% and whose forces reach 1.4 eV/Å. So a thicker slab may give a lower work. The parted crystal is nearly as low as the guests' form in the crystal, or lower. So that form is probably only metastable, and a crack with the guests on its faces, which wasn't searched, may lie lower. ", "r2SCAN": -5.05, "PBEsol": -4.73, "r2SCAN+rVV10": -5.1, "HSE06": -5.36}, {"member": "Si", "note": "From either of two starts, a single point for PBEsol's value kept under half the moments of the state that it repeats, so it may be another magnetic state's. The clean slab's relaxation reaches its held middle, whose bonds changed by up to 4.3% and whose forces reach 0.6 eV/Å. So a thicker slab may give a lower work. ", "r2SCAN": -2.66, "PBEsol": -2.18, "r2SCAN+rVV10": -2.67, "HSE06": -2.83}, {"member": "Ge", "note": "From either of two starts, a single point for PBEsol's value kept under half the moments of the state that it repeats, so it may be another magnetic state's. From either of two starts, a single point for r²SCAN+rVV10's value kept under half the moments of the state that it repeats, so it may be another magnetic state's. ", "r2SCAN": -2.26, "PBEsol": -1.82, "r2SCAN+rVV10": -2.3, "HSE06": -2.47}], "agreement": {"margin": 0.03, "all methods": {"on_each_member's_sign": {"agree": 3, "disagree": 0}, "on_each_pair's_order": {"agree": 3, "disagree": 0}}, "PBEsol against r2SCAN": {"on_each_member's_sign": {"agree": 3, "disagree": 0}, "on_each_pair's_order": {"agree": 3, "disagree": 0}, "mean_difference": 0.413, "mean_absolute_difference_as_percent_of_the_mean_size": 12.4, "mean_absolute_difference_in_changes_between_members_as_percent_of_their_mean_size": 5.7}, "r2SCAN+rVV10 against r2SCAN": {"on_each_member's_sign": {"agree": 3, "disagree": 0}, "on_each_pair's_order": {"agree": 3, "disagree": 0}, "mean_difference": -0.0333, "mean_absolute_difference_as_percent_of_the_mean_size": 1.0, "mean_absolute_difference_in_changes_between_members_as_percent_of_their_mean_size": 1.4}, "HSE06 against r2SCAN": {"on_each_member's_sign": {"agree": 3, "disagree": 0}, "on_each_pair's_order": {"agree": 3, "disagree": 0}, "mean_difference": -0.23, "mean_absolute_difference_as_percent_of_the_mean_size": 6.9, "mean_absolute_difference_in_changes_between_members_as_percent_of_their_mean_size": 5.0}}}, {"quantity": "the change in the peak of the rigid traction, in per cent", "methods_and_checks": ["The work of separation is the energy to part the crystal at a cut, per unit area, and so is the sum of the two new faces' energies. The rigid one moves the two sides apart with no atom relaxed, and the traction is its slope with the opening. The relaxed work's change for each guest is the guest's energy on the new face less that in the crystal, which is the segregation energy in Rice and Wang's theory of embrittlement. A negative one weakens the crystal. The number of guests is fixed, as in a fast fracture, and every cell is neutral. r²SCAN relaxed a member in VASP 6.6.1 (a patched build), and any other functional is a single point on its structures, strained to its own lattice but for HSE06 and r²SCAN+rVV10. Values of this sort haven't been checked against measurements."], "members": [{"member": "C", "note": "From either of two starts, a single point for PBEsol's value kept under half the moments of the state that it repeats, so it may be another magnetic state's. The clean slab's relaxation reaches its held middle, whose bonds changed by up to 6.5% and whose forces reach 1.4 eV/Å. So a thicker slab may give a lower work. The parted crystal is nearly as low as the guests' form in the crystal, or lower. So that form is probably only metastable, and a crack with the guests on its faces, which wasn't searched, may lie lower. ", "r2SCAN": -61.3, "PBEsol": -57.4, "r2SCAN+rVV10": -60.3}, {"member": "Si", "note": "From either of two starts, a single point for PBEsol's value kept under half the moments of the state that it repeats, so it may be another magnetic state's. The clean slab's relaxation reaches its held middle, whose bonds changed by up to 4.3% and whose forces reach 0.6 eV/Å. So a thicker slab may give a lower work. ", "r2SCAN": -41.9, "PBEsol": -36.5, "r2SCAN+rVV10": -40.3}, {"member": "Ge", "note": "From either of two starts, a single point for PBEsol's value kept under half the moments of the state that it repeats, so it may be another magnetic state's. From either of two starts, a single point for r²SCAN+rVV10's value kept under half the moments of the state that it repeats, so it may be another magnetic state's. ", "r2SCAN": -45.1, "PBEsol": -43.0, "r2SCAN+rVV10": -45.4}], "agreement": {"margin": 1.0, "all methods": {"on_each_member's_sign": {"agree": 3, "disagree": 0}, "on_each_pair's_order": {"agree": 3, "disagree": 0}}, "PBEsol against r2SCAN": {"on_each_member's_sign": {"agree": 3, "disagree": 0}, "on_each_pair's_order": {"agree": 3, "disagree": 0}, "mean_difference": 3.8, "mean_absolute_difference_as_percent_of_the_mean_size": 7.7, "mean_absolute_difference_in_changes_between_members_as_percent_of_their_mean_size": 17.0}, "r2SCAN+rVV10 against r2SCAN": {"on_each_member's_sign": {"agree": 3, "disagree": 0}, "on_each_pair's_order": {"agree": 3, "disagree": 0}, "mean_difference": 0.767, "mean_absolute_difference_as_percent_of_the_mean_size": 2.0, "mean_absolute_difference_in_changes_between_members_as_percent_of_their_mean_size": 9.8}}}]}